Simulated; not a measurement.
{"property": "nucleation of a metal on a surface: a small cluster", "metal": "Rh", "atoms": 2, "substrate": "Mo(110), with half a layer of O in threefold hollows (2×1)", "series": ["Rh clusters on Mo(110), with half a layer of O in threefold hollows (2×1), by the number of atoms", "Clusters of 2 atoms on Mo(110), with half a layer of O in threefold hollows (2×1), by the metal", "Clusters of 2 Rh atoms, by the substrate"], "slab": "The slab was cut from the bulk crystal, with 4 atomic layers. The lowest 2 are held at the bulk's places. Its cell has 72 atoms. The pattern of O is borrowed from W(110).", "method": "Plane-wave PAW DFT, with a dipole correction, a 3×3 k-mesh and 0.15 eV of Gaussian smearing, from which the energies are extrapolated to none. r²SCAN+rVV10 (cutoff 570 eV) chose the structures. RPBE (510 eV) and PBEsol (510 eV) relaxed those again wherever they give a value, with no wider search. All are on r²SCAN+rVV10's lattice. In the DFT code each final energy had a search for lower electronic states with collinear spins, which doesn't try every magnetic order. There is no spin–orbit, zero-point or thermal term, and no vibrations were calculated. The free atom is in each method's lowest state, which needn't be the real atom's.", "search": "The learned potentials PET-MAD-S v1.6.0 and PET-OMat-S v1.0.0 (with D3) and a third one relaxed 486 random, grown and altered starts, some of them as deep as the lone adatom, and any that split or came within 4.3 Å of its periodic image was dropped. r²SCAN+rVV10 at 450 eV on a 2×2 k-mesh shifted off Γ began to relax 11 of their low structures, and went on with 6, of which 2 had the full settings. A potential also chose some of the relaxations' steps, but every structure here ends on DFT's own forces (at most 0.06 eV/Å, or 0.08 in the other relaxed methods). RPBE's values for the lowest cluster of 2 are from another structure, which another search had chosen, and which is 0.43 eV lower in that method. The lone adatom was relaxed from a structure that another search had found.", "definitions": "On the learned potentials most of this metal's clusters break bonds of this surface, so flat and heaped ones aren't compared. The energies are of the lowest structure that was met by relaxing clusters onto the surface, and include any reaction, so the binding against free atoms is only a lower bound. A positive binding is a gain.", "known_errors": "This method missed our own marks against measurements. In r²SCAN+rVV10, dimers' binding on metals had a median error of 47% (0.09 eV; always guessing the measured median gives 34%), too strong in 6 of 14, with the right sign in 10 of 11 changes over 0.1 eV. Lone atoms' binding, nearly all on metals, had a median error of 26% (0.53 eV; always guessing the measured median gives 15%), too strong in 21 of 26, with the right sign in 48 of 62 changes over 0.1 eV. Whether the flat cluster of six is the lower gave the observed wetting in 50 of 59 pairs, and wrongly said 'wets' in 9 and 'does not wet' in 0, while guessing that metals alone are wetted gets 50. No nitride, silica or passivated face was among these. A search of twice the effort from another seed, on 5 random pairs of this sort, ended over 0.1 eV lower for 3 of 10 structures and as much higher for 1 (by at most 0.6 eV, or 4% of that one's binding against free atoms).", "doubts": ["Some of these results are doubtful; see the notes after them."], "energies_eV": {"binding per atom, against lone adatoms": {"r²SCAN+rVV10": -0.02, "RPBE": 0.12, "PBEsol": 0.01}, "energy per atom over the bulk metal": {"r²SCAN+rVV10": 0.81, "RPBE": 0.42, "PBEsol": 0.78}, "binding per atom, against free atoms": {"r²SCAN+rVV10": 4.98, "RPBE": 4.56, "PBEsol": 5.89}}, "agreement_on_the_sign": {"binding per atom, against lone adatoms": "too close to tell, as a value is within 0.04 eV of zero"}, "structures_in_r²SCAN+rVV10": {"surface_cell_ang": [[10.89, 0.0], [-3.63, 10.27]], "lowest": {"shape": "a line", "distances_between_neighbours_ang": [2.82], "each_atom's_nearest_in_the_slab_ang": ["Mo 2.40, Mo 2.52, Mo 2.73", "Mo 2.36, Mo 2.58, O 2.59, Mo 2.66, Mo 2.68"], "heights_over_the_clean_slab's_highest_atom_but_H_ang": [0.7, 0.61], "slab_bonds_parted": {"Mo–O": 2}, "largest_move_of_a_slab_atom_but_H_ang": 2.58, "bader_charge_e": -0.81, "atoms'_Hirshfeld_moments_muB": [0.0, 0.0], "moment_of_the_cell_muB": 0.0, "work_function_eV": 4.69, "binding_within_the_cluster_lifted_off_and_frozen_eV": 1.68, "binding_of_that_frozen_cluster_to_the_slab_eV": 8.28, "distance_to_its_periodic_image_ang": 8.1, "atoms_from_its_middle_ang": ["Rh 0.36 -1.36 0.05", "Rh -0.36 1.36 -0.05"], "nearest_slab_atoms_ang": ["Mo 0.43 2.76 -1.77", "Mo -0.53 -2.67 -1.75", "Mo 1.25 0.14 -1.77", "Mo -1.45 -0.18 -1.81", "O -2.82 0.74 -0.56", "Mo -2.23 2.40 -1.67", "Mo 2.12 -2.42 -1.75", "O 2.73 0.97 -0.61", "O 1.87 3.55 -0.59", "O 3.58 -1.62 -0.61", "O -1.03 -4.30 -0.64"]}}, "lone_adatom": {"binding_against_the_free_atom_eV": {"r²SCAN+rVV10": 5.0, "RPBE": 4.44, "PBEsol": 5.88}, "in_r²SCAN+rVV10": {"each_atom's_nearest_in_the_slab_ang": ["Mo 2.41, Mo 2.44, Mo 2.76"], "heights_over_the_clean_slab's_highest_atom_but_H_ang": [0.68], "slab_bonds_parted": {"Mo–O": 2}, "largest_move_of_a_slab_atom_but_H_ang": 2.56, "bader_charge_e": -0.47, "atoms'_Hirshfeld_moments_muB": [0.0], "moment_of_the_cell_muB": 0.0, "work_function_eV": 4.86}}, "free_atom's_unpaired_electrons": {"r²SCAN+rVV10": 3.0, "RPBE": 3.0, "PBEsol": 3.0}, "bulk_metal_cohesive_energy_eV": {"r²SCAN+rVV10": 5.79, "RPBE": 4.99, "PBEsol": 6.67}, "clean_slab_in_r²SCAN+rVV10": {"work_function_eV": 5.16}, "notes_on_the_results": {"doubts": ["Under the lone adatom, a slab atom over 4.5 Å away moved by 2.6 Å, so its energy may include a change of the surface itself.", "Under the lowest cluster, a slab atom over 4.5 Å away moved by 2.6 Å, so its energy may include a change of the surface itself.", "On the learned potentials, bonds of the slab parted under 88% of the clusters of four that were let down on it. Such structures are many, so a lower one may well have been missed, for the lone adatom too."]}, "run_times": ["relaxations with a learned potential, and not DFT, 3 runs (73 to 74 atoms): 4 to 13 s each on one shared H100.", "search for a cluster's structures on the learned potential PET-MAD-S v1.6.0, 2 runs (73 to 74 atoms): 188 to 408 s each on 8 vCPUs (Intel Xeon).", "search for a cluster's structures on the learned potential PET-OMat-S v1.0.0, 2 runs (73 to 74 atoms): 318 to 923 s each on 8 vCPUs (AMD EPYC, Intel Xeon).", "r²SCAN+rVV10 points of a first look at a cluster, in the DFT code, 7 runs (73 to 74 atoms): 225 to 497 s each on 8 vCPUs (AMD EPYC, Intel Xeon).", "r²SCAN+rVV10 points of a first look at a cluster (first steps chosen on PET-MAD-S v1.6.0, corrected to them), in the DFT code, 2 runs (73 to 74 atoms): 349 to 373 s each on 8 vCPUs (AMD EPYC, Intel Xeon).", "r²SCAN+rVV10 points of a first look at a cluster (first steps chosen on PET-OMat-S v1.0.0, corrected to them), in the DFT code, 4 runs (73 to 74 atoms): 261 to 350 s each on 8 vCPUs (AMD EPYC, Intel Xeon).", "r²SCAN+rVV10 points that relax a cluster (first steps chosen on PET-OMat-S v1.0.0, corrected to them), in the DFT code, 2 runs (73 to 74 atoms): 489 to 697 s each on 8 vCPUs (AMD EPYC).", "r²SCAN+rVV10 points that relax a cluster, with the search for lower states (first steps chosen on PET-OMat-S v1.0.0, corrected to them), in the DFT code (74 atoms): 2,432 s on 16 vCPUs (Intel Xeon).", "search for a cluster's structures at the lone adatom's depth, on the learned potential PET-MAD-S v1.6.0 (74 atoms): 74 s on 16 vCPUs (AMD EPYC).", "search for a cluster's structures at the lone adatom's depth, on the learned potential PET-OMat-S v1.0.0 (74 atoms): 140 s on 16 vCPUs (AMD EPYC).", "r²SCAN+rVV10 points of a first look at a cluster (first steps chosen on PET-MAD-S v1.6.0, corrected to them), in the DFT code, 2 runs (74 atoms): 28 to 36 s each on one H100.", "r²SCAN+rVV10 points of a first look at a cluster (first steps chosen on PET-OMat-S v1.0.0, corrected to them), in the DFT code (74 atoms): 25 s on one H100.", "r²SCAN+rVV10 points that relax a cluster, with the search for lower states (first steps chosen on PET-MAD-S v1.6.0, corrected to them), in the DFT code (74 atoms): 66 s on one H100.", "RPBE points that relax a cluster, with the search for lower states (first steps chosen on PET-MAD-S v1.6.0, corrected to them), in the DFT code (74 atoms): 76 s on one H100.", "PBEsol points that relax a cluster, with the search for lower states (first steps chosen on PET-MAD-S v1.6.0, corrected to them), in the DFT code (74 atoms): 35 s on one H100.", "r²SCAN+rVV10 single points of a cluster lifted off its slab, with the search for lower states, in the DFT code (2 atoms): 62 s on one H100.", "r²SCAN+rVV10 relaxation of a clean slab (72 atoms): 692 s on 16 vCPUs (AMD EPYC).", "test of whether clusters break a slab's bonds, on the learned potential PET-MAD-S v1.6.0 (76 atoms): 113 s on 4 vCPUs (Intel Xeon).", "test of whether clusters break a slab's bonds, on the learned potential PET-OMat-S v1.0.0 (76 atoms): 186 s on 4 vCPUs (Intel Xeon).", "drawing of a cluster's random starts, 5 runs (73 to 75 atoms): 1 to 2 s each on 4 vCPUs (Intel Xeon).", "r²SCAN+rVV10 points that relax a cluster, with the search for lower states (first steps chosen on PET-MAD-S v1.6.0, corrected to them), in the DFT code (73 atoms): 748 s on 16 vCPUs (AMD EPYC).", "RPBE relaxation of a clean slab, 2 runs (72 atoms): 84 to 401 s each on 16 vCPUs (AMD EPYC).", "RPBE points that relax a cluster, with the search for lower states (first steps chosen on PET-MAD-S v1.6.0, corrected to them), in the DFT code (73 atoms): 466 s on 16 vCPUs (Intel Xeon).", "PBEsol relaxation of a clean slab, 2 runs (72 atoms): 57 to 295 s each on 16 vCPUs (AMD EPYC).", "PBEsol points that relax a cluster, with the search for lower states (first steps chosen on PET-MAD-S v1.6.0, corrected to them), in the DFT code (73 atoms): 269 s on 16 vCPUs (AMD EPYC).", "r²SCAN+rVV10 points that relax a cluster, with the search for lower states, in the DFT code (73 atoms): 60 s on one H100.", "RPBE points that relax a cluster, with the search for lower states, in the DFT code (73 atoms): 28 s on one H100.", "PBEsol points that relax a cluster, with the search for lower states, in the DFT code (73 atoms): 32 s on one H100.", "r²SCAN+rVV10 single point of a clean slab, with the search for lower states, in the DFT code (72 atoms): 1,004 s on 16 vCPUs (Intel Xeon).", "r²SCAN+rVV10 states of a free atom in the DFT code (1 atoms): 56 s on 8 vCPUs (AMD EPYC).", "r²SCAN+rVV10 relaxation of a bulk metal in the DFT code (1 atoms): 12 s on 8 vCPUs (AMD EPYC).", "RPBE single point of a clean slab, with the search for lower states, in the DFT code (72 atoms): 368 s on 16 vCPUs (AMD EPYC).", "RPBE states of a free atom in the DFT code (1 atoms): 24 s on 8 vCPUs (AMD EPYC).", "RPBE relaxation of a bulk metal in the DFT code (1 atoms): 8 s on 8 vCPUs (AMD EPYC).", "PBEsol single point of a clean slab, with the search for lower states, in the DFT code (72 atoms): 280 s on 16 vCPUs (AMD EPYC).", "PBEsol states of a free atom in the DFT code (1 atoms): 18 s on 8 vCPUs (AMD EPYC).", "PBEsol relaxation of a bulk metal in the DFT code (1 atoms): 8 s on 8 vCPUs (AMD EPYC)."]}